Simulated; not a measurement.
{"reaction": "Ga(CH3)3 + H2O2 → Ga(CH3)2(OOH) + CH4", "what": "Protolysis in the gas: the OOH of H2O2 takes the place of CH3 on Ga, and that leaves with its H.", "about": "One reaction of two uncharged molecules in the gas. The first is a precursor for atomic layer or chemical vapour deposition, a fragment of one or the product of its earlier exchanges, and the other a co-reactant, etchant, by-product or radical that it may meet. Such reactions run where doses overlap, and are only analogues of those on a surface. The reaction was listed by rule, so the same pair may react faster in another way, and its molecules may never have been made. Each is taken as a monomer, though some, such as BH3 and many of Al's, dimerise. Formulas show which atoms are joined, and no multiple bonds.", "method": {"program": "PySCF 2.15.1, in Gaussian basis sets with density fitting. Elements beyond Kr have scalar-relativistic core potentials, and lighter ones no relativity.", "search": "The learned potential OrbMol-v2 searched each molecule's shapes, conformers and spins. It sought the path from random guesses with the bonds half made, and by drawing the free molecules together, and followed each saddle down on both sides. Isomers of one complex are taken to interconvert freely.", "structures": "The lowest few forms of each molecule and the lowest path's saddles were relaxed in ωB97X-D3(BJ), in def2-TZVP with def2-SVP on C and H. So were that path's intermediates, and the reactants' complex and the deepest one where the potential binds them by over 34 kJ/mol, in one whole spin. That functional also gave the harmonic vibrations (by finite differences), the dipoles, the Mayer bond orders and the Hirshfeld charges, whose free atoms are spherical, spin-restricted Hartree–Fock ones.", "energies": "Single points on those structures in def2-TZVPD, with no counterpoise correction. ωB97M-V is the main method, and each molecule has the spin that is lowest in it. Open shells are unrestricted, and so is a singlet saddle, pair's complex or molecule with a partly filled d shell, where ωB97X-D3(BJ) finds that lower. Those states were tested for stability only in that functional, from which the others start. The d⁰ molecules of Cr, Ru and Os were tested too, unless a doubt says otherwise, but are taken as open shells only where all four functionals prefer that by 8 kJ/mol or more, since exact exchange favours it. Other singlet molecules are restricted and untested. r²SCAN has no exact exchange, and usually puts barriers too low. Spin–orbit coupling is left out, but for the levels of free O, OH and halogen atoms, which are from separate first-order PBE0 runs in our DFT code.", "CCSD(T)": "On restricted Hartree–Fock orbitals with a frozen core, in def2-TZVPP, plus MP2's change on going to def2-QZVPP. It isn't extrapolated to a complete basis. Transition metals' outer s and p shells, and the d shells of Ga to Br and In to I, are correlated in these valence bases with no counterpoise correction, which overbinds their saddles and complexes (by up to 26 kJ/mol, or 39%, in a few tests in MP2).", "thermal_terms": "Ideal gases at 1 bar, of rigid rotors with unscaled harmonic vibrations, each in one conformer. The entropy of modes under about 100 cm⁻¹ is damped by Grimme's formula. All the methods share these terms.", "rates": "Transition-state theory from the free reactants over each saddle, with Eckart's tunnelling. That is in series with their meeting, as hard spheres 5 Å across, and with the products' parting, by detailed balance with such a meeting (or for a single product, with its falling apart at kT/h). They're forward rates, in the limit of high pressure, with any complex in a steady state. An error of 10 kJ/mol changes one eightfold at 300 °C. The shared entropies' error can be tenfold too, and isn't in the spread."}, "known_errors": ["Against measurements on small molecules, ωB97M-V missed three of our five marks. Its reaction enthalpies are off by 7 kJ/mol on average (8%) in 27 cases with no transition metal, which passed, and by 20 (24%) in 14 with one, which missed. Its 16 rates of abstraction are off threefold on average, which passed. Its 12 other rates are off twentyfold, and their changes between like cases by 106%, which missed. The worst are its only two of transition metals: Ti(NMe2)4 with NH3 is ten million times too slow, for no known reason, and Fe(CO)4 with H2, which changes spin, 20,000 times too fast. Its 20 activation energies are off by 7 kJ/mol (42%), which missed. In that order CCSD(T), which lacks that Ti case, is off by 6%, 16%, elevenfold, eightfold and 21%. Four more cases have no calculated rate. Nearly all the rates are of silanes and germanes, and none is of Mo, W, Ru, Rh or Ir, nor of an exchange between centres, a silylation, an addition to an oxo or a transfer of O.", "In 47 random cases with a rate, most of them small, a separate search from other random starts gave one over ten times higher in 1 (2%), by 300,000 times, and over ten times lower in 2.", "DFT refines only the potential's lowest saddle for a stage, unless that fails. "], "molecules": {"Ga(CH3)3": {"spin": "singlet", "reacting_bonds": ["Ga–C 1.97 Å, order 1.03"], "charges_e": ["Ga +0.52"], "dipole_D": 0.0, "symmetry_number": 6}, "H2O2": {"spin": "singlet", "reacting_bonds": ["H–O 0.97 Å, order 0.98"], "dipole_D": 1.85, "symmetry_number": 2}, "Ga(CH3)2(OOH)": {"spin": "singlet", "reacting_bonds": ["Ga–O 1.83 Å, order 0.94; summed over that group's 2 donor atoms, 0.99"], "charges_e": ["Ga +0.56"], "dipole_D": 1.15, "symmetry_number": 1}, "CH4": {"spin": "singlet", "reacting_bonds": ["H–C 1.10 Å, order 1.00"], "dipole_D": 0.0, "symmetry_number": 12}}, "reaction_enthalpy_at_298_K_kJ_mol": {"ωB97M-V": -94.2, "PW6B95-D3(BJ)": -97.8, "PBE0-D3(BJ)": -89.7, "r²SCAN-D4": -103.5, "CCSD(T)": -94.5, "range": "13.8 kJ/mol, 14% of their mean size", "signs": "agree"}, "of_which_zero_point_kJ_mol": 0.3, "reaction_entropy_at_298_K_J_mol_K": -15.6, "ωB97M-V_reaction_free_energy_at_1_bar_kJ_mol": {"100 °C": -88.3, "200 °C": -86.7, "300 °C": -85.1, "400 °C": -83.4}, "paths": [{"whole_spin": "singlet", "tries": 160, "path": "The lowest found. A lower one may exist.", "stages": [{"saddle_between": "the reactants' complex and the products' complex, by descents on the potential, whose saddle is like this one", "imaginary_mode_cm-1": "1241i", "enthalpy_over_the_free_reactants_at_298_K_kJ_mol": {"ωB97M-V": 32.4, "PW6B95-D3(BJ)": 34.1, "PBE0-D3(BJ)": 25.5, "r²SCAN-D4": 10.2, "CCSD(T)": 33.3, "range": "23.9 kJ/mol, 88% of their mean size", "signs": "agree"}, "of_which_zero_point_kJ_mol": -3.3, "entropy_at_298_K_J_mol_K": -157.2, "parting": ["Ga–C 2.20 Å, order 0.58", "H–O 1.22 Å, order 0.46"], "forming": ["Ga–O 2.07 Å, order 0.40; summed over that group's 2 donor atoms, 0.44", "H–C 1.44 Å, order 0.43"], "charge_on_the_first_reactants_atoms_e": 0.08, "structure_Å": "Ga 0.00 0.00 0.00; C -1.49 -1.27 -0.10; H -1.13 -2.28 -0.35; H -2.02 -1.33 0.86; H -2.21 -0.96 -0.87; C 1.69 -0.04 0.99; H 2.28 -0.93 0.71; H 1.51 -0.09 2.07; H 2.29 0.85 0.76; C -0.82 2.04 -0.02; H -0.22 2.96 -0.06; H -0.95 1.84 1.07; H -1.83 2.23 -0.41; O 0.33 0.66 -1.94; H -0.20 1.44 -1.17; O 1.69 1.09 -2.04; H 1.73 1.32 -2.98"}], "lowest_complexes_found": [{"what": "the reactants' complex", "enthalpy_over_the_free_reactants_at_298_K_kJ_mol": {"ωB97M-V": -41.3, "PW6B95-D3(BJ)": -35.3, "PBE0-D3(BJ)": -38.7, "r²SCAN-D4": -45.6, "range": "10.3 kJ/mol, 26% of their mean size", "signs": "agree"}, "entropy_at_298_K_J_mol_K": -147.8, "parting": ["Ga–C 2.00 Å, order 0.96", "H–O 0.98 Å, order 0.95"], "forming": ["Ga–O 2.26 Å, order 0.24; summed over that group's 2 donor atoms, 0.26", "H–C 2.22 Å, order 0.05"], "charge_on_the_first_reactants_atoms_e": -0.15}]}], "rates": {"°C": [100, 200, 300, 400], "log10_rate_constant_cm3_per_molecule_and_s": {"ωB97M-V": [-18.7, -17.7, -17.0, -16.4], "PW6B95-D3(BJ)": [-18.9, -17.9, -17.1, -16.6], "PBE0-D3(BJ)": [-17.7, -16.9, -16.3, -15.9], "r²SCAN-D4": [-15.7, -15.3, -15.0, -14.7], "CCSD(T)": [-18.8, -17.8, -17.1, -16.5], "range": [3.2, 2.6, 2.1, 1.9]}, "ωB97M-V_log10_chance_per_collision": [-9.3, -8.4, -7.7, -7.2], "ωB97M-V_limited_at_300_°C_by": "a saddle", "ωB97M-V_tunnelling_factor_at_the_highest_saddle": [2.9, 1.9, 1.5, 1.4]}, "run_times": ["search over shapes, conformers and spins, with the learned potential OrbMol-v2, 4 runs (4 to 13 atoms): 9 to 47 s each on 4 vCPUs (AMD EPYC, Intel Xeon).", "ωB97X-D3(BJ) relaxations and vibrations, and single points in four functionals, in PySCF, 3 runs (4 to 13 atoms): 15 to 341 s each on 4 vCPUs (AMD EPYC, Intel Xeon).", "ωB97X-D3(BJ) relaxations and vibrations, and single points in four functionals, in PySCF (12 atoms): 357 s on 8 vCPUs (AMD EPYC).", "search for a reaction's path, with the learned potential OrbMol-v2, 2 runs (17 atoms): 514 to 758 s each on 16 vCPUs (AMD EPYC).", "ωB97X-D3(BJ) saddle search and vibrations, and single points in four functionals, in PySCF (17 atoms): 650 s on 8 vCPUs (AMD EPYC).", "ωB97X-D3(BJ) relaxation of a complex, its vibrations, and single points in four functionals, in PySCF (17 atoms): 622 s on 8 vCPUs (AMD EPYC).", "CCSD(T) in a triple-zeta basis, and MP2 in that and a quadruple-zeta one, in PySCF, 2 runs (12 to 17 atoms): 727 to 2,756 s each on 16 vCPUs (AMD EPYC).", "CCSD(T) in a triple-zeta basis, and MP2 in that and a quadruple-zeta one, in PySCF (13 atoms): 567 s on 8 vCPUs (Intel Xeon).", "CCSD(T) in a triple-zeta basis, and MP2 in that and a quadruple-zeta one, in PySCF, 2 runs (4 to 5 atoms): 7 to 10 s each on 4 vCPUs (AMD EPYC)."]}